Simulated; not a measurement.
{"material": "I4/mcm Ta₂Ni(110) on R3m GeTe(11-20)", "family": "metals on semiconductors and insulators", "design": {"substrate": "GeTe", "film": "Ta2Ni", "fit": 1}, "method": "One abrupt interface between two stoichiometric slabs in vacuum, at 0 K, with the film strained to the substrate. Indices are on the axes of each space group's standard setting. Each crystal was relaxed beforehand in r²SCAN+rVV10 in VASP. The learned potential PET-MAD ranked its faces and endings, and with D3 chose the arrangement, and but for magnetic metals and some other magnets set the film's thinning and inner displacements and each slab's far face, which DFT holds as they are. r²SCAN+rVV10 in our DFT code (PAW, 480 eV, dipole correction) relaxed up to 6 Å on each side of the interface, and the same atoms of each slab alone, for up to three pairs of endings. The values are those of the pair with the highest work of separation less the cost of its two cuts, which is the potential's less what the bare slabs gain in DFT. Band edges are those of the unstrained bulk crystals in HSE06, plus any spin–orbit shift, lined up by the atoms' potentials in each slab's middle, and followed to the interface along any field there. The spin–orbit shifts of GeTe are HSE06's own, on that build. They're how far the whole zone's edges move, against the mean potential, when the coupling is turned on.", "check_against_measurements": {"summary": "The barriers were compared with published measurements on 249 pairs, whatever face was measured and with a pair's two barriers related by its measured gap, and were 0.45 eV off for electrons and 0.53 for holes (root mean square), with the largest misses on wide gaps. Their differences between two substrates under one metal beat predicting none, though for electrons only narrowly without the gaps of over 5 eV, but those between two metals on one substrate didn't: they were 0.44 eV off against 0.38, though 70% of those measured at 0.2 eV or more had the right sign. The works were compared with those of 62 pairs, mostly from liquid drops on ceramics or glass and then raised by 28% (the median by which the solid metals' calculated surface energies exceed their liquids' measured surface tensions), and were 0.76 J/m² too high on average, most of all on nitrides, SiC and diamond, and their differences were worse than predicting none (1.04 against 0.54 J/m²). The dipole is unchecked. Where two metals' barriers were calculated to differ by 0.65 eV or more, the measured difference was typically a third of that, so a ranking of metals is the calculation's, and may not hold in real contacts. The 25 electron barriers that were calculated at 0.6 eV or less, with 1.5 eV or more for holes, were 0.5 eV too low on average. About a fifth of the library was added after this comparison: most of its magnets, ordered alloys and semimetals, every crystal of over 24 atoms, and those with Pr, Nd or a noble gas. Eleven electron barriers with those metals, seven of them Cr's, were then 0.77 eV off, or 0.43 without Cr on BN, which was 2.2 eV too low. Three more were stopped unfinished.", "properties": {"electron barrier": {"bar": "missed, with an error in a change of substrate of 0.63 eV, against a bar of 0.40 and 1.31 for predicting no change", "least_change_taken_as_resolved": "0.65 eV"}, "hole barrier": {"bar": "missed, with an error in a change of substrate of 0.80 eV, against a bar of 0.40 and 1.71 for predicting no change", "least_change_taken_as_resolved": "0.8 eV"}}, "failed": {"a barrier's change between two metals on one substrate": "an error of 0.44 eV, against a bar of 0.40 and 0.38 for predicting no change", "work of separation": "an error in a change of 1.04 J/m², against a bar of 0.45 and 0.54 for predicting no change"}}, "known_limit": "Against measurements of liquid metals on crystals with a gap, this method's works of separation did worse than predicting no change. They are those of ideal, clean faces, and can be many times the measured ones, above all on diamond, SiC and nitrides. Our DFT code often warns that a k-mesh, which is shifted off Γ, lacks the crystal's symmetry. For 107 bulk crystals with that warning, the HSE06 gaps were within 0.1 eV of VASP's. Its effect on the slabs is untested.", "warnings": ["Nothing tests how far the two crystals would react in time, or whether this interface could be grown. Other faces, endings or oxygen contents can give very different values."], "caution": "Some of these results are doubtful; see the notes after them.", "substrate": {"formula": "GeTe", "space_group": "R3m", "lattice_lengths_A": [4.177, 4.177, 10.751], "face": "(11-20)", "cells_in_the_ending": 1, "outer_planes_before_relaxing": "GeTe, GeTe at 2.1 Å", "on_the_relaxed_bare_face": "each element's outermost atom lies at a depth of 0.0 Å for Te and 0.2 Å for Ge", "hse06_gap_eV": 0.6, "r2scan_rvv10_gap_without_spin_orbit_coupling_eV": 0.55, "spin_orbit_coupling_included": true, "bare_ionisation_energy_eV": 4.68, "bare_electron_affinity_eV": 4.08}, "film": {"formula": "Ta2Ni", "space_group": "I4/mcm", "lattice_lengths_A": [6.167, 6.167, 4.831], "face": "(110)", "cells_in_the_ending": 1, "outer_planes_before_relaxing": "Ta₂, Ta at 1.4 Å, Ni₂ at 2.2 Å, Ta at 3.0 Å", "on_the_relaxed_bare_face": "each element's outermost atom lies at a depth of 0.0 Å for Ta and 2.1 Å for Ni", "note": "The lattice lengths are the unstrained crystal's, and the bare levels the strained film's.", "bare_work_function_eV": 3.98}, "fit": "5 cells of Ta₂Ni(110) on 4 of GeTe(11-20), with [1-10] along [1-10-1], in 103.7 Å² and 178 atoms; the film is strained by +1.6% and −3.1% in the plane and +1.1% along its normal", "values": {"electron_barrier_eV": 0.79, "hole_barrier_eV": -0.19, "work_of_separation_J_per_m2": 3.07, "shortest_distance_across_A": 2.61, "interface_dipole_eV": -0.9}, "standard_errors": {"work_of_separation_J_per_m2": 0.03, "electron_barrier_eV": 0.21, "hole_barrier_eV": 0.21, "interface_dipole_eV": 0.34, "shortest_distance_across_A": 0.14}, "definitions": {"electron_barrier_eV": "The substrate's conduction edge less the Fermi level.", "hole_barrier_eV": "The Fermi level less the substrate's valence edge.", "work_of_separation_J_per_m2": "The energy to part the interface into two relaxed slabs, with the film still strained.", "shortest_distance_across_A": "The shortest distance between an atom of the substrate and one of the film.", "interface_dipole_eV": "How far joining raises the film's levels against the substrate's, from where a common vacuum level puts them.", "standard_errors": "Rough allowances for tied endings, a field in a slab, charge in r²SCAN's bands or a semimetal's gap on the k-mesh. They aren't statistical, and leave out the method's own error."}, "search": ["the learned potential PET-MAD, with D3's dispersion, relaxed 30 placings of 3 pairs of endings, and has a work of separation of 3.03 J/m² for this one", "GeTe ends, before relaxing and in one cell of its face, in GeTe, GeTe at 2.1 Å", "Ta₂Ni ends, before relaxing and in one cell of its face, in Ta₂, Ta at 1.4 Å, Ni₂ at 2.2 Å, Ta at 3.0 Å"], "other_endings": ["in the same DFT with Ta₂Ni ending in Ni₂, Ta at 0.8 Å, Ta₂ at 2.2 Å, which ranks 0.14 J/m² behind: electron barrier 0.66 eV, hole barrier −0.05 eV, dipole −0.35 eV and work of separation 3.13 J/m², with a bare work function of 4.39 eV for Ta₂Ni and Ni–Ge nearest across (its joined cell's furthest atom, of Ge, moved 2.15 Å; less sure, for charge in r²SCAN's own bands, a negative barrier, a rearranged joined cell and the start of a reaction or of mixing)", "in the same DFT with Ta₂Ni ending in Ta, Ni₂ at 0.8 Å, Ta at 1.6 Å, Ta₂ at 3.0 Å, which ranks 0.52 J/m² behind: electron barrier 0.70 eV, hole barrier −0.10 eV, dipole −0.81 eV and work of separation 2.55 J/m², with a bare work function of 3.98 eV for Ta₂Ni and Ni–Ge nearest across (its joined cell's furthest atom, of Ge, moved 2.15 Å; less sure, for charge in r²SCAN's own bands, a negative barrier, a rearranged joined cell and the start of a reaction or of mixing)", "another pair of endings ties with the first, in this ranking or in the potential's alone, so its values could have come first"], "bonding": "shortest distance across 2.61 Å (Ta–Ge, the film's atom first); contacts within 1.17 times their covalent radii and 0.7 Å of both atoms' shortest: Ta–Ge 22.2 per nm² at 2.61–3.26 Å, Ta–Te 10.6 per nm² at 2.81–3.43 Å", "structure": {"cell_A": [[-8.639, 0.0, 0.0], [3.758, -12.004, 0.0], [0.0, 0.0, 48.0]], "symbols": "Ge Te Ge Te Ge Te Ge Te Ge Te Ge Te Ge Te Ge Te Ge Te Ge Te Ge Te Ge Te Ge Te Ge Te Ge Te Ge Te Ge Te Ge Te Ge Te Ge Te Ge Te Ge Te Ge Te Ge Te Ge Te Ge Te Ge Te Ge Te Ge Te Ge Te Ge Te Ge Te Ge Te Ge Te Ge Te Ge Te Ge Te Ge Te Ge Te Ge Te Ge Te Ge Te Ge Te Ge Te Ta Ni Ni Ta Ta Ta Ta Ni Ni Ta Ta Ta Ta Ni Ni Ta Ta Ta Ta Ni Ni Ta Ta Ta Ta Ni Ni Ta Ta Ta Ta Ni Ni Ta Ta Ta Ta Ni Ni Ta Ta Ta Ta Ni Ni Ta Ta Ta Ta Ni Ni Ta Ta Ta Ta Ni Ni Ta Ta Ta Ta Ni Ni Ta Ta Ta Ta Ni Ni Ta Ta Ta Ta Ni Ni Ta Ta Ta Ta Ni Ni Ta Ta Ta Ta Ni Ni Ta Ta Ta", "substrate_atoms": 88, "positions_from_the_learned_potential_A": [[3.46, -11.94, 6.85], [-0.5, -3.24, 6.58], [-2.52, -3.07, 8.46], [-2.52, -0.22, 8.65], [3.67, -11.93, 10.92], [-0.46, -3.21, 10.85], [-2.32, -3.01, 12.91], [-2.47, -0.21, 12.91], [-0.02, -0.01, 15.0], [-0.45, -3.21, 15.0], [-2.32, -3.01, 17.09], [-2.47, -0.21, 17.09], [-0.02, -0.01, 19.17], [-0.45, -3.21, 19.17], [-2.32, -3.01, 21.26], [-2.47, -0.21, 21.26], [-0.12, -0.05, 23.56], [-0.43, -3.22, 23.53], [-2.49, -2.89, 25.44], [-2.44, -0.18, 25.6], [-7.47, -0.44, 28.99], [-0.64, -4.0, 27.59], [-4.9, -5.93, 6.85], [-5.1, -9.24, 6.58], [1.52, -9.07, 8.46], [1.52, -6.22, 8.65], [-4.69, -5.92, 10.92], [-5.06, -9.21, 10.85], [1.72, -9.02, 12.91], [1.57, -6.21, 12.91], [-4.62, -6.01, 15.0], [-5.05, -9.21, 15.0], [1.72, -9.02, 17.09], [1.57, -6.21, 17.09], [-4.62, -6.01, 19.17], [-5.05, -9.21, 19.17], [1.72, -9.02, 21.26], [1.57, -6.21, 21.26], [-4.78, -6.08, 23.51], [-5.06, -9.21, 23.39], [1.62, -8.89, 25.36], [1.61, -6.21, 25.4], [-3.38, -7.05, 28.75], [-5.2, -8.8, 27.62], [-0.86, -11.94, 6.85], [-4.82, -3.24, 6.58], [-6.84, -3.07, 8.46], [-6.84, -0.22, 8.65], [-0.65, -11.93, 10.92], [-4.78, -3.21, 10.85], [-6.64, -3.01, 12.91], [-6.79, -0.21, 12.91], [-4.34, -0.01, 15.0], [-4.77, -3.21, 15.0], [-6.64, -3.01, 17.09], [-6.79, -0.21, 17.09], [-4.34, -0.01, 19.17], [-4.77, -3.21, 19.17], [-6.64, -3.01, 21.26], [-6.79, -0.21, 21.26], [-4.46, -0.06, 23.64], [-4.8, -3.23, 23.46], [-6.83, -2.92, 25.35], [-6.78, -0.21, 25.49], [0.46, -10.88, 28.58], [-4.07, -2.9, 28.45], [-0.58, -5.93, 6.85], [-0.78, -9.24, 6.58], [-2.8, -9.07, 8.46], [-2.8, -6.22, 8.65], [-0.37, -5.92, 10.92], [-0.74, -9.21, 10.85], [-2.6, -9.02, 12.91], [-2.75, -6.21, 12.91], [-0.3, -6.01, 15.0], [-0.73, -9.21, 15.0], [-2.6, -9.02, 17.09], [-2.75, -6.21, 17.09], [-0.3, -6.01, 19.17], [-0.73, -9.21, 19.17], [-2.6, -9.02, 21.26], [-2.75, -6.21, 21.26], [-0.44, -6.08, 23.54], [-0.74, -9.22, 23.42], [-2.78, -8.93, 25.31], [-2.81, -6.23, 25.44], [1.25, -5.38, 28.91], [-0.92, -8.87, 27.58], [-3.09, -0.42, 41.42], [-1.33, -8.82, 40.97], [-1.44, -11.22, 40.94], [0.77, -10.02, 40.06], [-4.47, -0.44, 38.73], [-1.72, -0.41, 38.72], [0.78, -10.02, 37.35], [-1.44, -11.22, 36.57], [-1.33, -8.82, 36.55], [-3.09, -0.42, 35.75], [-0.6, -10.02, 34.37], [2.15, -10.0, 34.37], [-3.1, -0.42, 32.95], [-1.31, -8.83, 32.14], [-1.42, -11.22, 32.18], [0.79, -10.01, 31.22], [-4.57, -0.54, 30.1], [-1.66, -0.36, 30.05], [-3.54, -10.02, 41.42], [-5.54, -6.42, 40.97], [-5.65, -8.82, 40.94], [-3.43, -7.62, 40.06], [-4.92, -10.04, 38.73], [-2.17, -10.01, 38.72], [-3.43, -7.62, 37.35], [-5.65, -8.82, 36.57], [-5.54, -6.42, 36.55], [-3.54, -10.02, 35.75], [-4.81, -7.64, 34.37], [-2.05, -7.62, 34.36], [-3.53, -10.01, 32.98], [-5.52, -6.44, 32.2], [-5.64, -8.83, 32.14], [-3.42, -7.67, 31.34], [-4.85, -10.15, 30.05], [-2.14, -10.1, 29.99], [0.89, -7.62, 41.42], [-1.1, -4.02, 40.97], [-1.22, -6.42, 40.94], [1.0, -5.22, 40.06], [-0.49, -7.64, 38.73], [2.26, -7.61, 38.72], [1.0, -5.22, 37.35], [-1.22, -6.42, 36.57], [-1.1, -4.02, 36.55], [0.89, -7.62, 35.75], [-0.38, -5.25, 34.38], [-6.26, -5.22, 34.38], [0.88, -7.65, 32.96], [-1.14, -4.01, 32.21], [-1.24, -6.42, 32.17], [0.96, -5.21, 31.52], [-0.46, -7.54, 30.04], [2.31, -7.6, 30.01], [-3.32, -5.22, 41.42], [-5.31, -1.62, 40.97], [-5.42, -4.02, 40.94], [-3.21, -2.82, 40.06], [-4.7, -5.24, 38.73], [-1.94, -5.21, 38.72], [-3.2, -2.82, 37.35], [-5.42, -4.02, 36.57], [-5.31, -1.62, 36.55], [-3.32, -5.22, 35.75], [-4.57, -2.84, 34.39], [-1.84, -2.81, 34.39], [-3.32, -5.22, 32.95], [-5.3, -1.65, 32.25], [-5.41, -4.03, 32.22], [-3.15, -2.82, 31.22], [-4.79, -5.22, 30.06], [-1.9, -5.16, 29.98], [-7.52, -2.82, 41.42], [2.88, -11.22, 40.97], [-0.99, -1.62, 40.94], [-7.42, -0.42, 40.06], [-0.27, -2.84, 38.73], [-6.15, -2.81, 38.72], [-7.41, -0.42, 37.35], [-0.99, -1.62, 36.57], [2.88, -11.22, 36.55], [-7.52, -2.82, 35.75], [-0.15, -0.43, 34.4], [-6.03, -0.4, 34.39], [-7.54, -2.83, 33.03], [2.85, -11.21, 32.22], [-1.02, -1.61, 32.22], [-7.42, -0.42, 31.6], [-0.24, -2.76, 30.09], [-6.3, -2.8, 30.17]], "relaxed_positions_A": [[3.46, -11.94, 6.85], [-0.5, -3.24, 6.58], [-2.52, -3.07, 8.46], [-2.52, -0.22, 8.65], [3.67, -11.93, 10.92], [-0.46, -3.21, 10.85], [-2.32, -3.01, 12.91], [-2.47, -0.21, 12.91], [-0.02, -0.01, 15.0], [-0.45, -3.21, 15.0], [-2.32, -3.01, 17.09], [-2.47, -0.21, 17.09], [-0.02, -0.01, 19.17], [-0.45, -3.21, 19.17], [-2.32, -3.01, 21.26], [-2.47, -0.21, 21.26], [-0.11, -0.08, 23.59], [-0.39, -3.22, 23.46], [-2.47, -2.91, 25.3], [-2.45, -0.23, 25.48], [-7.5, -0.45, 28.87], [-0.7, -4.04, 27.58], [-4.9, -5.93, 6.85], [-5.1, -9.24, 6.58], [1.52, -9.07, 8.46], [1.52, -6.22, 8.65], [-4.69, -5.92, 10.92], [-5.06, -9.21, 10.85], [1.72, -9.02, 12.91], [1.57, -6.21, 12.91], [-4.62, -6.01, 15.0], [-5.05, -9.21, 15.0], [1.72, -9.02, 17.09], [1.57, -6.21, 17.09], [-4.62, -6.01, 19.17], [-5.05, -9.21, 19.17], [1.72, -9.02, 21.26], [1.57, -6.21, 21.26], [-4.77, -6.08, 23.45], [-5.04, -9.23, 23.38], [1.57, -8.89, 25.26], [1.59, -6.23, 25.37], [-3.37, -7.24, 28.81], [-5.19, -8.84, 27.57], [-0.86, -11.94, 6.85], [-4.82, -3.24, 6.58], [-6.84, -3.07, 8.46], [-6.84, -0.22, 8.65], [-0.65, -11.93, 10.92], [-4.78, -3.21, 10.85], [-6.64, -3.01, 12.91], [-6.79, -0.21, 12.91], [-4.34, -0.01, 15.0], [-4.77, -3.21, 15.0], [-6.64, -3.01, 17.09], [-6.79, -0.21, 17.09], [-4.34, -0.01, 19.17], [-4.77, -3.21, 19.17], [-6.64, -3.01, 21.26], [-6.79, -0.21, 21.26], [-4.39, -0.08, 23.51], [-4.79, -3.21, 23.45], [-6.85, -2.92, 25.32], [-6.81, -0.24, 25.59], [0.5, -10.64, 28.73], [-4.04, -2.9, 28.43], [-0.58, -5.93, 6.85], [-0.78, -9.24, 6.58], [-2.8, -9.07, 8.46], [-2.8, -6.22, 8.65], [-0.37, -5.92, 10.92], [-0.74, -9.21, 10.85], [-2.6, -9.02, 12.91], [-2.75, -6.21, 12.91], [-0.3, -6.01, 15.0], [-0.73, -9.21, 15.0], [-2.6, -9.02, 17.09], [-2.75, -6.21, 17.09], [-0.3, -6.01, 19.17], [-0.73, -9.21, 19.17], [-2.6, -9.02, 21.26], [-2.75, -6.21, 21.26], [-0.41, -6.09, 23.48], [-0.71, -9.23, 23.39], [-2.81, -8.92, 25.22], [-2.82, -6.24, 25.36], [1.25, -5.41, 28.85], [-0.87, -8.8, 27.5], [-3.1, -0.4, 41.47], [-1.33, -8.81, 41.02], [-1.45, -11.21, 40.98], [0.77, -10.01, 40.1], [-4.48, -0.42, 38.77], [-1.72, -0.39, 38.77], [0.77, -10.0, 37.39], [-1.45, -11.21, 36.62], [-1.33, -8.81, 36.6], [-3.1, -0.4, 35.79], [-0.61, -10.02, 34.39], [2.15, -9.98, 34.4], [-3.12, -0.4, 32.96], [-1.33, -8.81, 32.16], [-1.43, -11.21, 32.16], [0.8, -9.98, 31.31], [-4.53, -0.51, 30.1], [-1.68, -0.35, 30.1], [-3.55, -10.01, 41.47], [-5.54, -6.41, 41.02], [-5.65, -8.81, 40.98], [-3.44, -7.61, 40.1], [-4.93, -10.02, 38.77], [-2.17, -9.99, 38.77], [-3.43, -7.6, 37.39], [-5.65, -8.8, 36.62], [-5.54, -6.4, 36.6], [-3.55, -10.01, 35.79], [-4.82, -7.63, 34.4], [-2.06, -7.59, 34.39], [-3.54, -10.0, 33.0], [-5.53, -6.42, 32.21], [-5.65, -8.82, 32.15], [-3.42, -7.65, 31.39], [-4.86, -10.14, 30.05], [-2.13, -10.02, 29.95], [0.88, -7.61, 41.47], [-1.11, -4.01, 41.02], [-1.22, -6.41, 40.98], [0.99, -5.2, 40.1], [-0.5, -7.62, 38.77], [2.26, -7.59, 38.77], [1.0, -5.2, 37.39], [-1.22, -6.4, 36.62], [-1.11, -4.0, 36.6], [0.88, -7.61, 35.79], [-0.39, -5.23, 34.41], [-6.27, -5.19, 34.4], [0.88, -7.62, 32.97], [-1.13, -3.99, 32.22], [-1.24, -6.39, 32.17], [0.97, -5.18, 31.46], [-0.45, -7.56, 30.04], [2.33, -7.61, 30.0], [-3.32, -5.2, 41.47], [-5.32, -1.6, 41.02], [-5.43, -4.0, 40.98], [-3.21, -2.8, 40.1], [-4.7, -5.22, 38.77], [-1.95, -5.19, 38.77], [-3.21, -2.8, 37.39], [-5.43, -4.0, 36.62], [-5.32, -1.6, 36.6], [-3.32, -5.21, 35.79], [-4.59, -2.83, 34.41], [-1.83, -2.78, 34.41], [-3.33, -5.19, 32.96], [-5.3, -1.63, 32.24], [-5.42, -4.0, 32.18], [-3.15, -2.81, 31.22], [-4.76, -5.25, 30.08], [-1.93, -5.13, 29.97], [-7.53, -2.8, 41.47], [2.87, -11.21, 41.02], [-1.0, -1.6, 40.98], [-7.42, -0.4, 40.1], [-0.27, -2.82, 38.77], [-6.16, -2.79, 38.77], [-7.42, -0.4, 37.39], [-1.0, -1.6, 36.62], [2.87, -11.21, 36.6], [-7.53, -2.8, 35.79], [-0.16, -0.42, 34.42], [-6.03, -0.38, 34.42], [-7.54, -2.81, 33.03], [2.87, -11.2, 32.25], [-1.01, -1.6, 32.21], [-7.4, -0.41, 31.53], [-0.25, -2.78, 30.06], [-6.28, -2.79, 30.13]], "largest_force_eV_per_A": 0.067}, "notes_on_the_results": {"warnings": ["The Fermi level has reached r²SCAN's own valence band, whose carriers hold it back, so the barriers are less sure. The edges are read just behind the relaxed atoms.", "A negative barrier's size isn't reliable, since the edges were corrected after the charge had settled, and the k-mesh misses the band's extremum. It means that there is little or no barrier, and that the other is about the gap.", "The joined cell has rearranged, moving an atom of Ge in GeTe by 2.2 Å, and another search could end elsewhere.", "The crystals have begun to react or mix, and the values include that. These atoms have lost at least half of their shortest bonds to their own crystal, and are bonded to the other: 3 Ge of GeTe (from Te to Ta) and 1 Te of GeTe (from Ge to Ta).", "The comparison with measurements had no search of the whole zone, and took every spin–orbit shift from r²SCAN, so it doesn't test how the edges of GeTe are found here."]}, "run_times": ["structure search with the learned potential PET-MAD and D3 (178 atoms): 398 s on 16 vCPUs (AMD EPYC).", "r²SCAN+rVV10 potentials and edges of a bulk crystal in our DFT code (2 atoms): 11 s on 16 vCPUs (AMD EPYC).", "HSE06 band edges of a bulk crystal in our DFT code (2 atoms): 11 s on 16 vCPUs (AMD EPYC).", "r²SCAN+rVV10 relaxation of a slab in our DFT code, 7 runs (88 to 178 atoms): 77 to 1,110 s each on 16 vCPUs (AMD EPYC, Intel Xeon).", "r²SCAN+rVV10 single point of a slab in our DFT code, 3 runs (178 atoms): 454 to 645 s each on 60 vCPUs (Intel Xeon).", "r²SCAN+rVV10 single point of a slab in our DFT code, 4 runs (88 to 90 atoms): 89 to 248 s each on 16 vCPUs (AMD EPYC, Intel Xeon).", "HSE06 band edges of GeTe, at listed points and over the zone, in our DFT code (2 atoms): 11 s on 16 vCPUs (AMD EPYC).", "HSE06 band edges of GeTe over the zone, without and with spin–orbit coupling, each started from r²SCAN, in our DFT code (2 atoms): 110 s on 16 vCPUs (Intel Xeon)."]}